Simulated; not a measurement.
{"material": "P4₂/mnm GeO₂(110) on P6₃/mmc AgAlO₂(10-10)", "family": "junctions of semiconductors and insulators", "design": {"substrate": "AgAlO2", "film": "GeO2", "fit": 1}, "method": "One abrupt interface between two stoichiometric slabs in vacuum, at 0 K, with the film strained to the substrate. Indices are on the axes of each space group's standard setting. Each crystal was relaxed beforehand in r²SCAN+rVV10 in VASP. The learned potential PET-MAD ranked its faces and endings, and with D3 chose the arrangement, and but for magnetic metals and some other magnets set the film's thinning and inner displacements and each slab's far face, which DFT holds as they are. r²SCAN+rVV10 in our DFT code (PAW, 480 eV, dipole correction) relaxed up to 6 Å on each side of the interface, and the same atoms of each slab alone, for up to three pairs of endings. The values are those of the pair with the highest work of separation less the cost of its two cuts, which is the potential's less what the bare slabs gain in DFT. Band edges are those of the unstrained bulk crystals in HSE06, plus any spin–orbit shift from r²SCAN in VASP, lined up by the atoms' potentials in each slab's middle, and followed to the interface along any field there.", "check_against_measurements": {"summary": "The valence offsets were compared with published measurements on 103 pairs, whatever face was measured, and the conduction offsets on 40, many of them derived from measured gaps. They were 0.91 and 0.93 eV off (root mean square). Half of the valence offsets were within 0.38 eV, but 19 missed by over 1 eV, and the worst by 3.9 eV. Sorted afterwards, those with a face that is said to be made neutral by a partly filled plane, or with a warning of a field, did no better than predicting no change, and those with a gap of over 6 eV were about 1.2 eV off. The work and the dipole are unchecked. About a fifth of the library was added after this comparison: most of its magnets, ordered alloys and semimetals, every crystal of over 24 atoms, and those with Pr, Nd or a noble gas.", "properties": {"valence offset": {"bar": "missed, with a mean error in a change of 0.92 eV, against a bar of 0.35 and 1.76 for predicting no change", "least_change_taken_as_resolved": "0.95 eV"}, "conduction offset": {"bar": "missed, with a mean error in a change of 0.70 eV, against a bar of 0.35 and 1.42 for predicting no change", "least_change_taken_as_resolved": "0.95 eV"}}}, "warnings": ["Nothing tests how far the two crystals would react in time, or whether this interface could be grown. Other faces, endings or oxygen contents can give very different values."], "caution": "Some of these results are doubtful; see the notes after them.", "substrate": {"formula": "AgAlO2", "space_group": "P6_3/mmc", "lattice_lengths_A": [2.869, 2.869, 12.224], "face": "(10-10)", "cells_in_the_ending": 1, "outer_planes_before_relaxing": "AgO₂, Al₂ at 0.8 Å, AgO₂ at 1.7 Å, AgO₂ at 2.5 Å", "on_the_relaxed_bare_face": "each element's outermost atom lies at a depth of 0.0 Å for Ag, 0.2 Å for O and 1.0 Å for Al", "hse06_gap_eV": 2.88, "r2scan_rvv10_gap_without_spin_orbit_coupling_eV": 1.92, "spin_orbit_coupling_included": true, "bare_ionisation_energy_eV": 6.54, "bare_electron_affinity_eV": 3.66}, "film": {"formula": "GeO2", "space_group": "P4_2/mnm", "lattice_lengths_A": [4.4, 4.4, 2.875], "face": "(110)", "cells_in_the_ending": 1, "outer_planes_before_relaxing": "O, Ge₂O₂ at 1.2 Å, O at 2.4 Å", "on_the_relaxed_bare_face": "each element's outermost atom lies at a depth of 0.0 Å for O and 1.1 Å for Ge", "note": "The lattice lengths are the unstrained crystal's, and the bare levels the strained film's.", "hse06_gap_eV": 3.75, "r2scan_rvv10_gap_without_spin_orbit_coupling_eV": 2.51, "spin_orbit_coupling_included": true, "bare_ionisation_energy_eV": 9.39, "bare_electron_affinity_eV": 5.64}, "fit": "2 cells of GeO₂(110) on 1 of AgAlO₂(10-10), with [001] along [1-210], in 35.1 Å² and 136 atoms; the film is strained by −0.2% and −1.8% in the plane and +0.3% along its normal", "values": {"valence_offset_eV": -2.87, "conduction_offset_eV": -2.0, "work_of_separation_J_per_m2": 0.47, "shortest_distance_across_A": 2.48, "interface_dipole_eV": -0.02, "alignment": "staggered (type II), with the lower conduction edge in GeO₂ and the higher valence edge in AgAlO₂"}, "standard_errors": {"valence_offset_eV": 0.2, "conduction_offset_eV": 0.2, "interface_dipole_eV": 0.2}, "definitions": {"valence_offset_eV": "The film's valence edge less the substrate's.", "conduction_offset_eV": "The film's conduction edge less the substrate's.", "work_of_separation_J_per_m2": "The energy to part the interface into two relaxed slabs, with the film still strained.", "shortest_distance_across_A": "The shortest distance between an atom of the substrate and one of the film.", "interface_dipole_eV": "How far joining raises the film's levels against the substrate's, from where a common vacuum level puts them.", "standard_errors": "Rough allowances for tied endings, a field in a slab, charge in r²SCAN's bands or a semimetal's gap on the k-mesh. They aren't statistical, and leave out the method's own error."}, "search": ["the learned potential PET-MAD, with D3's dispersion, relaxed 32 placings, and has a work of separation of 0.53 J/m² for this one", "AgAlO₂ ends, before relaxing and in one cell of its face, in AgO₂, Al₂ at 0.8 Å, AgO₂ at 1.7 Å, AgO₂ at 2.5 Å", "GeO₂ ends, before relaxing and in one cell of its face, in O, Ge₂O₂ at 1.2 Å, O at 2.4 Å"], "other_endings": [], "bonding": "shortest distance across 2.48 Å (O–Ag, the film's atom first); contacts within 1.17 times their covalent radii and 0.7 Å of both atoms' shortest: none", "structure": {"cell_A": [[2.869, 0.0, 0.0], [0.0, 12.224, 0.0], [0.0, 0.0, 53.76]], "symbols": "Ag O O Al Al Ag O O Ag O O Al Al Ag O O Ag O O Al Al Ag O O Ag O O Al Al Ag O O Ag O O Al Al Ag O O Ag O O Al Al Ag O O Ag O O Al Al Ag O O Ag O O Al Al Ag O O O Ge Ge O O O O Ge Ge O O O O Ge Ge O O O O Ge Ge O O O O Ge Ge O O O O Ge Ge O O O O Ge Ge O O O O Ge Ge O O O O Ge Ge O O O O Ge Ge O O O O Ge Ge O O O O Ge Ge O O O", "substrate_atoms": 64, "positions_from_the_learned_potential_A": [[0.0, 3.05, 7.2], [2.87, 0.95, 7.39], [2.87, 5.16, 7.39], [1.43, 0.21, 8.22], [1.43, 5.9, 8.22], [0.0, 9.17, 8.93], [2.87, 11.29, 8.93], [2.87, 7.04, 8.92], [1.43, 3.05, 9.8], [1.43, 0.96, 9.91], [1.43, 5.15, 9.91], [2.87, 12.2, 10.67], [2.87, 6.13, 10.67], [1.44, 9.17, 11.46], [1.43, 11.25, 11.49], [1.43, 7.08, 11.49], [0.0, 3.06, 12.31], [0.0, 0.94, 12.33], [2.87, 5.17, 12.33], [1.43, 0.0, 13.15], [1.43, 6.11, 13.15], [2.87, 9.17, 13.98], [2.87, 11.27, 13.98], [2.87, 7.07, 13.98], [1.43, 3.06, 14.81], [1.43, 0.95, 14.81], [1.43, 5.16, 14.81], [0.0, 0.0, 15.64], [0.0, 6.11, 15.64], [1.43, 9.17, 16.47], [1.43, 11.27, 16.47], [1.43, 7.07, 16.47], [0.0, 3.06, 17.29], [0.0, 0.95, 17.29], [0.0, 5.16, 17.29], [1.43, 0.0, 18.12], [1.43, 6.11, 18.12], [2.87, 9.17, 18.95], [2.87, 11.27, 18.95], [2.87, 7.07, 18.95], [1.43, 3.06, 19.78], [1.43, 0.95, 19.78], [1.43, 5.16, 19.78], [0.0, 0.0, 20.61], [0.0, 6.11, 20.61], [1.44, 9.17, 21.46], [1.43, 11.28, 21.42], [1.44, 7.06, 21.42], [0.0, 3.06, 22.33], [2.87, 0.97, 22.25], [0.0, 5.15, 22.26], [1.43, 0.03, 23.08], [1.44, 6.09, 23.08], [0.0, 9.17, 23.96], [2.87, 11.27, 23.84], [0.0, 7.07, 23.84], [1.43, 3.06, 24.89], [1.43, 0.95, 24.79], [1.43, 5.17, 24.8], [2.87, 12.05, 25.52], [2.87, 6.3, 25.52], [1.45, 9.17, 26.46], [1.43, 11.33, 26.37], [1.43, 7.02, 26.37], [0.15, 6.13, 46.56], [0.15, 3.07, 45.15], [1.58, 6.13, 45.48], [1.58, 4.21, 45.46], [1.58, 1.94, 45.45], [0.15, 6.13, 44.11], [0.15, 3.08, 43.36], [0.15, 6.13, 42.23], [1.58, 3.07, 42.12], [1.58, 1.22, 42.18], [1.58, 4.92, 42.17], [0.15, 3.07, 40.96], [0.15, 6.13, 40.27], [0.15, 3.07, 39.06], [1.58, 6.13, 39.06], [1.58, 4.26, 39.06], [1.58, 1.89, 39.05], [0.15, 6.13, 37.84], [0.15, 3.07, 37.15], [0.15, 6.13, 35.94], [1.58, 3.07, 35.94], [1.58, 1.2, 35.94], [1.58, 4.94, 35.93], [0.15, 3.07, 34.72], [0.15, 6.13, 34.03], [0.15, 3.07, 32.75], [1.58, 6.13, 32.88], [1.58, 4.27, 32.79], [1.58, 1.87, 32.79], [0.15, 6.12, 31.63], [0.15, 3.07, 30.84], [0.15, 6.13, 29.84], [1.58, 3.07, 29.47], [1.58, 1.14, 29.48], [1.58, 5.0, 29.5], [0.15, 3.07, 28.37], [0.15, 0.02, 46.56], [0.15, 9.18, 45.15], [1.58, 0.02, 45.48], [1.58, 10.32, 45.46], [1.58, 8.05, 45.45], [0.15, 0.01, 44.11], [0.15, 9.19, 43.36], [0.15, 0.02, 42.23], [1.58, 9.18, 42.12], [1.58, 7.33, 42.18], [1.58, 11.04, 42.17], [0.15, 9.18, 40.96], [0.15, 0.02, 40.27], [0.15, 9.19, 39.06], [1.58, 0.02, 39.06], [1.58, 10.37, 39.06], [1.58, 8.0, 39.05], [0.15, 0.02, 37.84], [0.15, 9.19, 37.15], [0.15, 0.02, 35.94], [1.58, 9.19, 35.94], [1.58, 7.32, 35.94], [1.58, 11.05, 35.93], [0.15, 9.18, 34.72], [0.15, 0.02, 34.03], [0.15, 9.18, 32.81], [1.58, 0.02, 32.88], [1.58, 10.39, 32.82], [1.58, 7.98, 32.82], [0.15, 0.03, 31.63], [0.15, 9.18, 30.93], [0.15, 0.01, 29.84], [1.58, 9.18, 29.64], [1.58, 7.28, 29.6], [1.58, 11.08, 29.61], [0.14, 9.18, 28.52]], "relaxed_positions_A": [[0.0, 3.05, 7.2], [2.87, 0.95, 7.39], [2.87, 5.16, 7.39], [1.43, 0.21, 8.22], [1.43, 5.9, 8.22], [0.0, 9.17, 8.93], [2.87, 11.29, 8.93], [2.87, 7.04, 8.92], [1.43, 3.05, 9.8], [1.43, 0.96, 9.91], [1.43, 5.15, 9.91], [2.87, 12.2, 10.67], [2.87, 6.13, 10.67], [1.44, 9.17, 11.46], [1.43, 11.25, 11.49], [1.43, 7.08, 11.49], [0.0, 3.06, 12.31], [0.0, 0.94, 12.33], [2.87, 5.17, 12.33], [1.43, 0.0, 13.15], [1.43, 6.11, 13.15], [2.87, 9.17, 13.98], [2.87, 11.27, 13.98], [2.87, 7.07, 13.98], [1.43, 3.06, 14.81], [1.43, 0.95, 14.81], [1.43, 5.16, 14.81], [0.0, 0.0, 15.64], [0.0, 6.11, 15.64], [1.43, 9.17, 16.47], [1.43, 11.27, 16.47], [1.43, 7.07, 16.47], [0.0, 3.06, 17.29], [0.0, 0.95, 17.29], [0.0, 5.16, 17.29], [1.43, 0.0, 18.12], [1.43, 6.11, 18.12], [2.87, 9.17, 18.95], [2.87, 11.27, 18.95], [2.87, 7.07, 18.95], [1.43, 3.06, 19.78], [1.43, 0.95, 19.78], [1.43, 5.16, 19.78], [0.0, 0.0, 20.61], [0.0, 6.11, 20.61], [1.43, 9.17, 21.44], [1.43, 11.28, 21.44], [1.43, 7.06, 21.43], [-0.0, 3.06, 22.31], [2.87, 0.97, 22.27], [-0.0, 5.15, 22.27], [1.43, 0.03, 23.08], [1.43, 6.08, 23.09], [0.0, 9.17, 23.93], [2.87, 11.27, 23.87], [0.0, 7.07, 23.87], [1.43, 3.06, 24.87], [1.43, 0.96, 24.81], [1.43, 5.16, 24.81], [2.87, 12.06, 25.54], [2.87, 6.29, 25.54], [1.44, 9.17, 26.41], [1.44, 11.36, 26.42], [1.44, 6.98, 26.43], [0.15, 6.13, 46.56], [0.15, 3.07, 45.15], [1.58, 6.12, 45.48], [1.58, 4.2, 45.46], [1.58, 1.93, 45.45], [0.15, 6.12, 44.11], [0.15, 3.07, 43.36], [0.15, 6.13, 42.23], [1.58, 3.07, 42.12], [1.58, 1.22, 42.18], [1.58, 4.92, 42.17], [0.15, 3.07, 40.96], [0.15, 6.13, 40.27], [0.15, 3.07, 39.06], [1.58, 6.13, 39.06], [1.58, 4.26, 39.06], [1.58, 1.88, 39.05], [0.15, 6.12, 37.84], [0.15, 3.07, 37.15], [0.15, 6.13, 35.94], [1.58, 3.07, 35.94], [1.58, 1.2, 35.94], [1.58, 4.94, 35.93], [0.15, 3.07, 34.72], [0.15, 6.13, 34.03], [0.15, 3.07, 32.73], [1.58, 6.12, 32.86], [1.58, 4.27, 32.81], [1.58, 1.87, 32.8], [0.15, 6.11, 31.62], [0.15, 3.07, 30.85], [0.15, 6.13, 29.82], [1.58, 3.07, 29.47], [1.58, 1.15, 29.51], [1.58, 4.99, 29.51], [0.15, 3.07, 28.38], [0.15, 0.02, 46.56], [0.15, 9.18, 45.15], [1.58, 0.01, 45.48], [1.58, 10.32, 45.46], [1.58, 8.04, 45.45], [0.15, 0.01, 44.11], [0.15, 9.18, 43.36], [0.15, 0.01, 42.23], [1.58, 9.18, 42.12], [1.58, 7.33, 42.18], [1.58, 11.03, 42.17], [0.15, 9.18, 40.96], [0.15, 0.02, 40.27], [0.15, 9.18, 39.06], [1.58, 0.01, 39.06], [1.58, 10.37, 39.06], [1.58, 8.0, 39.05], [0.15, 0.01, 37.84], [0.15, 9.18, 37.15], [0.15, 0.01, 35.94], [1.58, 9.18, 35.94], [1.58, 7.31, 35.94], [1.58, 11.05, 35.93], [0.15, 9.18, 34.72], [0.15, 0.02, 34.03], [0.15, 9.18, 32.79], [1.58, 0.02, 32.86], [1.58, 10.39, 32.84], [1.58, 7.98, 32.84], [0.15, 0.03, 31.62], [0.15, 9.18, 30.94], [0.15, 0.01, 29.82], [1.57, 9.18, 29.62], [1.58, 7.28, 29.63], [1.58, 11.08, 29.63], [0.14, 9.18, 28.53]], "largest_force_eV_per_A": 0.031}, "notes_on_the_results": {"warnings": ["In r²SCAN's narrower gaps the two crystals' bands overlap, so charge that passes between them may make the offsets too small."]}, "run_times": ["structure search with the learned potential PET-MAD and D3 (136 atoms): 290 s on 16 vCPUs (Intel Xeon).", "r²SCAN+rVV10 potentials and edges of a bulk crystal in our DFT code, 2 runs (6 to 8 atoms): 3 to 4 s each on 16 vCPUs (AMD EPYC).", "HSE06 band edges of a bulk crystal in our DFT code, 2 runs (6 to 8 atoms): 5 to 8 s each on 16 vCPUs (AMD EPYC).", "r²SCAN+rVV10 relaxation of a slab in our DFT code, 3 runs (64 to 136 atoms): 62 to 373 s each on 16 vCPUs (AMD EPYC).", "r²SCAN+rVV10 single point of a slab in our DFT code, 3 runs (64 to 136 atoms): 28 to 132 s each on 16 vCPUs (AMD EPYC)."]}